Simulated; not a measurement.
{"formula": "YAt3", "space_group": "C2/m", "property": "relaxed structure and formation energy", "method": {"name": "r²SCAN+rVV10", "program": "our DFT code", "known_error": "On layered crystals in our tests, it missed measured formation enthalpies by 0.08 eV per atom and volumes by 1.9% on average."}, "notes": ["A learned potential took the relaxation's first steps, and DFT finished it. No distortion of lower symmetry was looked for, except any that an order of spins or orbitals brings, so the crystal may be unstable against one.", "The values with spin–orbit coupling rest on a further run, with no atom moved. All the others leave it out. In our tests on six compounds, our DFT code and VASP differed by 0.01 eV per atom on average in the coupling's effect on the formation energy.", "The hull is built from a list of measured and predicted phases of these elements, in the same method. Most of those were relaxed by a learned potential and then loosely by DFT, which in a few left the potential's cell as it was.", "A label such as At1 counts that element's sites, in the structure's order.", "Nearly all the compounds of At from which the hull is built are copies of like elements' compounds, so a missing competing phase is likelier than usual.", "Spin–orbit coupling, left out unless a result names it, is strong in At. In our r²SCAN tests it raised four astatides' formation energies by 0.2 eV per At atom, lowered KAtF₄'s by as much, and narrowed the astatides' gaps by up to 0.9 eV.", "Astatine has no stable isotope, so this crystal is radioactive.", "The gap in r²SCAN+rVV10 is typically 20 to 30% too narrow, by our tests.", "With spin–orbit coupling a gap in r²SCAN+rVV10 is usually too narrow, so it needn't be nearer the real one than the gap without."], "caution": "Some of these results are doubtful; see the notes after them.", "structure": {"cell": {"a": 7.642, "b": 13.228, "c": 7.622, "beta": 109.48}, "sites": [["Y", "4g", 0, 0.1668, 0], ["At", "4i", 0.2456, 0, 0.2567], ["At", "8j", 0.2472, 0.1686, 0.7468]], "relaxed_in": "r²SCAN+rVV10", "before_relaxation": {"source": "a guess, made by putting other elements into another crystal's structure, with its cell estimated from like compounds, by learned potentials and a fit to DFT's volumes", "space_group": "C2/m", "cell": {"a": 7.696, "b": 13.299, "c": 8.02, "beta": 108.5}, "sites": [["Y", "4g", 0, 0.1666, 0], ["At", "4i", 0.2553, 0, 0.264], ["At", "8j", 0.2488, 0.1643, 0.7395]]}}, "values": {"formation_energy_eV_per_atom": -1.334, "energy_above_hull_meV_per_atom": 0, "band_gap_eV": 2.49, "gap_is_direct": true, "least_direct_gap_eV": 2.49, "density_g_per_cm3": 6.57, "volume_Å3_per_atom": 45.4, "magnetic_order": "none", "formation_energy_with_spin_orbit_eV_per_atom": -1.18, "band_gap_with_spin_orbit_eV": 1.61, "least_direct_gap_with_spin_orbit_eV": 2.0, "dimensions_of_bonding": 2, "is_polar": false, "nearest_neighbours_Å": {"Y–At": 3.12}, "neighbours": {"Y": "6 At (4 at 3.12 and 2 at 3.13 Å) [YAt₆ octahedron]", "At1": "2 Y at 3.13 Å (90° apart)", "At2": "2 Y at 3.12 Å (90° apart)"}, "lowest_mixture_of_other_formulas": [{"formula": "Y2At5", "space_group": "P2_1/m", "share_of_atoms": 0.583, "formation_energy_eV_per_atom": -1.253, "structure_is_by_analogy": true}, {"formula": "YAt4", "space_group": "C2/m", "share_of_atoms": 0.417, "formation_energy_eV_per_atom": -0.978, "structure_is_by_analogy": true}], "energy_above_that_mixture_meV_per_atom": -195}, "notes_on_the_results": {"notes": ["The strongest bonds, judged by their lengths, form layers, and the shortest contact between those is At–At at 4.35 Å.", "The formation energy is relative to hcp Y (ferromagnetic in r²SCAN+rVV10, unlike the real metal; the moments lower that metal by about 40 meV per Y atom) and solid At₂ (a calculated form, as the solid has never been made).", "Another structure of this formula, one built by analogy with a form of YI₃, in space group R-3, lies 4 meV per atom below the crystal, which counts as a tie, and has nearly the same volume.", "The relaxed crystal is itself among the listed phases, one built by analogy with a form of YBr₃.", "No moments survive from a start with parallel spins.", "The band gap is direct, at the zone-boundary point k = (0, 1, 0). Here k is in the reciprocal axes of the conventional cell."]}, "run_times": {"relaxation_and_ground_state": ["The learned potential PET-MAD, first guess at the structure, which DFT may not use (8 atoms): 14 s on 4 vCPUs (AMD EPYC).", "Our DFT code, r²SCAN+rVV10 single point, 2 runs (8 atoms, 3×3×3 k-mesh): 29 s and 75 s (spin-polarised) on 4 vCPUs (Intel Xeon).", "Our DFT code, r²SCAN+rVV10 relaxation, unconverged (8 atoms, 3×3×3 k-mesh, 30 steps): 14 min on 4 vCPUs (Intel Xeon).", "Our DFT code, r²SCAN+rVV10 relaxation (8 atoms, 3×3×3 k-mesh, 2 steps): 51 s on 4 vCPUs (Intel Xeon).", "Our DFT code, r²SCAN+rVV10 relaxation (8 atoms, 5×5×5 k-mesh, 8 steps): 83 s on 16 vCPUs (Intel Xeon).", "Our DFT code, r²SCAN+rVV10 single point with band energies (8 atoms, 3×3×3 k-mesh, bands at 73 k-points): 12 s on 16 vCPUs (AMD EPYC).", "Our DFT code, r²SCAN+rVV10 single point with band energies (8 atoms, 3×3×3 k-mesh, bands at 18 k-points): 36 s on 4 vCPUs (Intel Xeon).", "Our DFT code, r²SCAN+rVV10+SOC single point with band energies, 2 runs (8 atoms, 3×3×3 k-mesh): 69 s (bands at 10 k-points) and 14 min (with a search for the band edges over many further k-points) on 16 vCPUs (Intel Xeon).", "Together these used 5.5 vCPU-hours."]}}